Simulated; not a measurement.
{"material": "Pm-3m NdHg(100) on F-43m ZnSe(100)", "family": "metals on semiconductors and insulators", "design": {"substrate": "ZnSe", "film": "NdHg", "fit": 1}, "method": "One abrupt interface between two stoichiometric slabs in vacuum, at 0 K, with the film strained to the substrate. Indices are on the axes of each space group's standard setting. Each crystal was relaxed beforehand in r²SCAN+rVV10 in VASP. The learned potential PET-MAD ranked its faces and endings, and with D3 chose the arrangement, and but for magnetic metals and some other magnets set the film's thinning and inner displacements and each slab's far face, which DFT holds as they are. r²SCAN+rVV10 in our DFT code (PAW, 480 eV, dipole correction) relaxed up to 6 Å on each side of the interface, and the same atoms of each slab alone, for up to three pairs of endings. The values are those of the pair with the highest work of separation less the cost of its two cuts, which is the potential's less what the bare slabs gain in DFT. Band edges are those of the unstrained bulk crystals in HSE06, plus any spin–orbit shift from r²SCAN in VASP, lined up by the atoms' potentials in each slab's middle, and followed to the interface along any field there.", "check_against_measurements": {"summary": "The barriers were compared with published measurements on 249 pairs, whatever face was measured and with a pair's two barriers related by its measured gap, and were 0.45 eV off for electrons and 0.53 for holes (root mean square), with the largest misses on wide gaps. Their differences between two substrates under one metal beat predicting none, though for electrons only narrowly without the gaps of over 5 eV, but those between two metals on one substrate didn't: they were 0.44 eV off against 0.38, though 70% of those measured at 0.2 eV or more had the right sign. The works were compared with those of 62 pairs, mostly from liquid drops on ceramics or glass and then raised by 28% (the median by which the solid metals' calculated surface energies exceed their liquids' measured surface tensions), and were 0.76 J/m² too high on average, most of all on nitrides, SiC and diamond, and their differences were worse than predicting none (1.04 against 0.54 J/m²). The dipole is unchecked. Where two metals' barriers were calculated to differ by 0.65 eV or more, the measured difference was typically a third of that, so a ranking of metals is the calculation's, and may not hold in real contacts. The 25 electron barriers that were calculated at 0.6 eV or less, with 1.5 eV or more for holes, were 0.5 eV too low on average. About a fifth of the library was added after this comparison: most of its magnets, ordered alloys and semimetals, every crystal of over 24 atoms, and those with Pr, Nd or a noble gas. Eleven electron barriers with those metals, seven of them Cr's, were then 0.77 eV off, or 0.43 without Cr on BN, which was 2.2 eV too low. Three more were stopped unfinished.", "properties": {"electron barrier": {"bar": "missed, with an error in a change of substrate of 0.63 eV, against a bar of 0.40 and 1.31 for predicting no change", "least_change_taken_as_resolved": "0.65 eV"}, "hole barrier": {"bar": "missed, with an error in a change of substrate of 0.80 eV, against a bar of 0.40 and 1.71 for predicting no change", "least_change_taken_as_resolved": "0.8 eV"}}, "failed": {"a barrier's change between two metals on one substrate": "an error of 0.44 eV, against a bar of 0.40 and 0.38 for predicting no change", "work of separation": "an error in a change of 1.04 J/m², against a bar of 0.45 and 0.54 for predicting no change"}}, "known_limit": "Against measurements of liquid metals on crystals with a gap, this method's works of separation did worse than predicting no change. They are those of ideal, clean faces, and can be many times the measured ones, above all on diamond, SiC and nitrides. Our DFT code often warns that a k-mesh, which is shifted off Γ, lacks the crystal's symmetry. For 107 bulk crystals with that warning, the HSE06 gaps were within 0.1 eV of VASP's. Its effect on the slabs is untested.", "warnings": ["The 4f electrons of Nd are held in the core, as for a trivalent atom, by pslibrary's PAW files with an added f projector that was set by agreement with VASP.", "Nothing tests how far the two crystals would react in time, or whether this interface could be grown. Other faces, endings or oxygen contents can give very different values."], "caution": "Some of these results are doubtful; see the notes after them.", "substrate": {"formula": "ZnSe", "space_group": "F-43m", "lattice_lengths_A": [5.645, 5.645, 5.645], "face": "(100)", "cells_in_the_ending": 2, "outer_planes_before_relaxing": "Zn, Se₂ at 1.4 Å, Zn₂ at 2.8 Å", "on_the_relaxed_bare_face": "each element's outermost atom lies at a depth of 0.0 Å for Zn and 0.1 Å for Se", "hse06_gap_eV": 2.34, "r2scan_rvv10_gap_without_spin_orbit_coupling_eV": 1.87, "spin_orbit_coupling_included": true, "bare_ionisation_energy_eV": 5.85, "bare_electron_affinity_eV": 3.51}, "film": {"formula": "NdHg", "space_group": "Pm-3m", "lattice_lengths_A": [3.8, 3.8, 3.8], "face": "(100)", "cells_in_the_ending": 1, "outer_planes_before_relaxing": "Nd, Hg at 1.9 Å", "on_the_relaxed_bare_face": "each element's outermost atom lies at a depth of 0.0 Å for Nd and 1.7 Å for Hg", "note": "The lattice lengths are the unstrained crystal's, and the bare levels the strained film's.", "bare_work_function_eV": 3.21}, "fit": "9 cells of NdHg(100) on 8 of ZnSe(100), with [001] along [001], in 127.5 Å² and 184 atoms; the film is strained by −1.0% and −1.0% in the plane and +1.7% along its normal", "values": {"electron_barrier_eV": 0.28, "hole_barrier_eV": 2.06, "work_of_separation_J_per_m2": 2.09, "shortest_distance_across_A": 2.84, "interface_dipole_eV": -0.58}, "standard_errors": {"electron_barrier_eV": 0.2, "hole_barrier_eV": 0.2, "interface_dipole_eV": 0.2}, "definitions": {"electron_barrier_eV": "The substrate's conduction edge less the Fermi level.", "hole_barrier_eV": "The Fermi level less the substrate's valence edge.", "work_of_separation_J_per_m2": "The energy to part the interface into two relaxed slabs, with the film still strained.", "shortest_distance_across_A": "The shortest distance between an atom of the substrate and one of the film.", "interface_dipole_eV": "How far joining raises the film's levels against the substrate's, from where a common vacuum level puts them.", "standard_errors": "Rough allowances for tied endings, a field in a slab, charge in r²SCAN's bands or a semimetal's gap on the k-mesh. They aren't statistical, and leave out the method's own error."}, "search": ["the learned potential PET-MAD, with D3's dispersion, relaxed 32 placings of 4 pairs of endings, and has a work of separation of 1.99 J/m² for this one", "ZnSe(100) is made neutral by a partly filled outer plane, and ends, before relaxing and in 2 cells of its face, in Zn, Se₂ at 1.4 Å, Zn₂ at 2.8 Å", "NdHg ends, before relaxing and in one cell of its face, in Nd, Hg at 1.9 Å", "the potential has no spin, and was given La in place of Nd"], "other_endings": ["in the same DFT with ZnSe ending in Se, Zn₂ at 1.4 Å, Se₂ at 2.8 Å and NdHg ending in Hg, Nd at 1.9 Å, which ranks 1.31 J/m² behind: electron barrier 0.91 eV, hole barrier 1.43 eV, dipole −1.63 eV and work of separation 1.15 J/m², with a bare ionisation energy of 7.24 eV for ZnSe, a bare work function of 4.18 eV for NdHg and Hg–Zn nearest across (its joined cell's furthest atom, of Hg, moved 2.08 Å; less sure, for a rearranged joined cell and a slab that may have changed form)", "in the same DFT with NdHg ending in Hg, Nd at 1.9 Å, which ranks 1.42 J/m² behind: electron barrier 1.25 eV, hole barrier 1.09 eV, dipole −0.58 eV and work of separation 0.75 J/m², with a bare work function of 4.18 eV for NdHg and Hg–Zn nearest across (its joined cell's furthest atom, of Hg, moved 0.75 Å; less sure, for a rearranged bare slab)"], "bonding": "shortest distance across 2.84 Å (Hg–Zn, the film's atom first); contacts within 1.17 times their covalent radii and 0.7 Å of both atoms' shortest: Hg–Zn 1.6 per nm² at 2.84–2.85 Å, Nd–Zn 14.9 per nm² at 2.85–3.68 Å, Nd–Se 17.3 per nm² at 2.95–3.15 Å", "structure": {"cell_A": [[7.983, 7.983, 0.0], [-7.983, 7.983, 0.0], [0.0, 0.0, 48.0]], "symbols": "Zn Se Se Zn Zn Se Se Zn Zn Se Se Zn Zn Se Se Zn Zn Se Se Zn Zn Se Se Zn Zn Se Se Zn Zn Se Se Zn Zn Se Se Zn Zn Se Se Zn Zn Se Se Zn Zn Se Se Zn Zn Se Se Zn Zn Se Se Zn Zn Se Se Zn Zn Se Se Zn Zn Se Se Zn Zn Se Se Zn Zn Se Se Zn Zn Se Se Zn Zn Se Se Zn Zn Se Se Zn Zn Se Se Zn Zn Se Se Zn Zn Se Se Zn Zn Se Se Zn Zn Se Se Zn Zn Se Se Zn Hg Nd Hg Nd Hg Nd Hg Nd Hg Nd Hg Nd Hg Nd Hg Nd Hg Nd Hg Nd Hg Nd Hg Nd Hg Nd Hg Nd Hg Nd Hg Nd Hg Nd Hg Nd Hg Nd Hg Nd Hg Nd Hg Nd Hg Nd Hg Nd Hg Nd Hg Nd Hg Nd Hg Nd Hg Nd Hg Nd Hg Nd Hg Nd Hg Nd Hg Nd Hg Nd Hg Nd", "substrate_atoms": 112, "positions_from_the_learned_potential_A": [[1.99, 2.0, 7.15], [-0.25, 2.0, 7.28], [0.24, 5.99, 7.27], [3.99, 11.97, 8.74], [-0.0, 3.99, 8.74], [1.99, 3.98, 10.17], [-2.0, 4.0, 10.17], [2.0, 2.0, 11.58], [2.0, 5.99, 11.58], [-0.0, 2.0, 12.99], [-0.0, 5.99, 12.99], [-3.99, 3.99, 14.4], [0.0, 3.99, 14.4], [2.0, 3.99, 15.81], [-2.0, 3.99, 15.81], [-2.0, 5.99, 17.23], [-2.0, 2.0, 17.23], [0.0, 2.0, 18.64], [0.0, 5.99, 18.64], [-3.96, 3.98, 20.04], [-0.01, 3.97, 20.03], [1.97, 3.89, 21.52], [-1.97, 3.83, 21.48], [-1.86, 5.97, 22.5], [5.98, 9.93, 23.49], [0.77, 1.9, 25.25], [0.02, 6.04, 24.17], [-1.9, 4.22, 24.79], [-2.0, 5.99, 7.15], [-4.24, 5.99, 7.28], [-3.75, 9.98, 7.27], [7.98, 7.98, 8.74], [-4.0, 7.98, 8.74], [-2.0, 7.97, 10.17], [-5.99, 7.99, 10.17], [-2.0, 5.99, 11.58], [-2.0, 9.98, 11.58], [-3.99, 5.99, 12.99], [-3.99, 9.98, 12.99], [0.0, 0.0, 14.4], [-3.99, 7.98, 14.4], [-2.0, 7.98, 15.81], [-5.99, 7.98, 15.81], [2.0, 2.0, 17.23], [-5.99, 5.99, 17.23], [-3.99, 5.99, 18.64], [-3.99, 9.98, 18.64], [7.97, 8.0, 20.04], [-4.05, 7.99, 20.0], [-1.98, 8.03, 21.33], [-6.0, 8.06, 21.51], [-5.97, 9.96, 23.1], [1.99, 13.97, 22.72], [-3.83, 5.89, 24.06], [-3.79, 9.94, 24.38], [-5.16, 7.16, 25.77], [5.98, 5.99, 7.15], [3.74, 5.99, 7.28], [4.23, 9.98, 7.27], [-0.0, 7.98, 8.74], [3.99, 7.98, 8.74], [5.98, 7.97, 10.17], [1.99, 7.99, 10.17], [5.99, 5.99, 11.58], [5.99, 9.98, 11.58], [3.99, 5.99, 12.99], [3.99, 9.98, 12.99], [0.0, 7.98, 14.4], [3.99, 7.98, 14.4], [5.99, 7.98, 15.81], [2.0, 7.98, 15.81], [2.0, 9.98, 17.23], [2.0, 5.99, 17.23], [3.99, 5.99, 18.64], [3.99, 9.98, 18.64], [0.08, 8.0, 20.0], [4.0, 8.0, 20.03], [5.97, 8.13, 21.46], [2.02, 8.08, 21.52], [1.97, 10.01, 23.09], [2.0, 5.99, 22.69], [3.99, 5.9, 24.13], [3.2, 10.07, 25.25], [5.86, 7.69, 24.84], [1.99, 9.99, 7.15], [-0.25, 9.98, 7.28], [0.24, 13.97, 7.27], [3.99, 3.99, 8.74], [-0.0, 11.98, 8.74], [1.99, 11.96, 10.17], [-2.0, 11.99, 10.17], [2.0, 9.98, 11.58], [2.0, 13.97, 11.58], [-0.0, 9.98, 12.99], [-0.0, 13.97, 12.99], [3.99, 3.99, 14.4], [0.0, 11.97, 14.4], [2.0, 11.97, 15.81], [-2.0, 11.97, 15.81], [5.99, 5.99, 17.23], [-2.0, 9.98, 17.23], [-0.0, 9.98, 18.64], [-0.0, 13.97, 18.64], [3.91, 3.98, 20.0], [0.07, 11.97, 20.0], [2.02, 11.9, 21.51], [-2.0, 11.92, 21.31], [5.88, 5.99, 22.48], [-2.0, 9.99, 22.73], [-0.21, 10.05, 24.39], [-0.16, 14.06, 24.07], [1.17, 12.77, 25.77], [0.65, 12.59, 40.85], [-2.01, 12.6, 38.97], [0.65, 12.61, 36.96], [-2.02, 12.61, 34.91], [0.65, 12.61, 32.97], [-1.98, 12.52, 30.57], [0.77, 12.73, 28.88], [-2.1, 12.15, 25.68], [-4.67, 7.27, 40.85], [0.65, 15.26, 38.97], [-4.67, 7.28, 36.96], [0.65, 15.27, 34.91], [-4.68, 7.28, 32.97], [0.62, 15.28, 30.96], [-4.82, 7.2, 28.91], [0.15, 15.26, 26.98], [-2.01, 9.93, 40.85], [-4.67, 9.93, 38.97], [-2.01, 9.95, 36.96], [-4.68, 9.94, 34.91], [-2.02, 9.94, 32.97], [-4.59, 9.96, 30.99], [-2.0, 9.92, 28.51], [-4.89, 9.85, 27.21], [3.31, 9.93, 40.85], [0.65, 9.93, 38.97], [3.31, 9.95, 36.96], [0.65, 9.94, 34.91], [3.31, 9.94, 32.97], [0.56, 9.92, 30.99], [3.43, 9.89, 29.07], [0.89, 10.08, 27.22], [-2.01, 4.61, 40.85], [3.31, 12.6, 38.97], [-2.01, 4.62, 36.96], [3.31, 12.61, 34.91], [-2.02, 4.62, 32.97], [3.31, 12.57, 30.95], [-1.77, 4.55, 29.04], [-4.12, 4.68, 26.99], [0.65, 7.27, 40.85], [-2.01, 7.27, 38.97], [0.65, 7.28, 36.96], [-2.02, 7.28, 34.91], [0.65, 7.28, 32.97], [-2.05, 7.35, 30.59], [0.5, 7.22, 28.56], [-1.9, 7.81, 25.62], [5.97, 7.27, 40.85], [3.31, 7.27, 38.97], [5.97, 7.28, 36.96], [3.31, 7.28, 34.91], [5.97, 7.28, 32.97], [3.12, 7.21, 30.86], [5.69, 7.29, 28.94], [3.36, 7.34, 26.68], [0.65, 1.95, 40.85], [5.97, 9.93, 38.97], [0.65, 1.96, 36.96], [5.97, 9.94, 34.91], [0.65, 1.96, 32.97], [5.97, 9.91, 30.96], [0.55, 2.03, 29.08], [5.97, 9.96, 26.69], [3.31, 4.61, 40.85], [0.65, 4.61, 38.97], [3.31, 4.62, 36.96], [0.65, 4.62, 34.91], [3.31, 4.62, 32.97], [0.84, 4.7, 30.87], [3.46, 4.73, 28.53], [0.53, 4.59, 26.74]], "relaxed_positions_A": [[1.99, 2.0, 7.15], [-0.25, 2.0, 7.28], [0.24, 5.99, 7.27], [3.99, 11.97, 8.74], [-0.0, 3.99, 8.74], [1.99, 3.98, 10.17], [-2.0, 4.0, 10.17], [2.0, 2.0, 11.58], [2.0, 5.99, 11.58], [0.0, 2.0, 12.99], [0.0, 5.99, 12.99], [-3.99, 3.99, 14.4], [0.0, 3.99, 14.4], [2.0, 3.99, 15.81], [-2.0, 3.99, 15.81], [-2.0, 5.99, 17.23], [-2.0, 2.0, 17.23], [0.0, 2.0, 18.64], [0.0, 5.99, 18.64], [-3.97, 3.98, 20.07], [-0.01, 3.97, 20.06], [1.97, 3.91, 21.54], [-1.98, 3.83, 21.48], [-1.88, 5.96, 22.57], [5.99, 9.96, 23.55], [0.76, 2.01, 25.3], [-0.02, 6.04, 24.23], [-1.86, 4.22, 24.86], [-2.0, 5.99, 7.15], [-4.24, 5.99, 7.28], [-3.75, 9.98, 7.27], [7.98, 7.98, 8.74], [-4.0, 7.98, 8.74], [-2.0, 7.97, 10.17], [-5.99, 7.99, 10.17], [-2.0, 5.99, 11.58], [-2.0, 9.98, 11.58], [-3.99, 5.99, 12.99], [-3.99, 9.98, 12.99], [0.0, 0.0, 14.4], [-3.99, 7.98, 14.4], [-2.0, 7.98, 15.81], [-5.99, 7.98, 15.81], [2.0, 2.0, 17.23], [-5.99, 5.99, 17.23], [-3.99, 5.99, 18.64], [-3.99, 9.98, 18.64], [7.96, 8.0, 20.07], [-4.07, 7.99, 20.04], [-1.98, 8.0, 21.32], [-6.01, 8.06, 21.54], [-5.97, 9.97, 23.17], [1.99, 13.97, 22.8], [-3.84, 5.91, 24.13], [-3.77, 9.93, 24.36], [-5.14, 7.16, 25.92], [5.98, 5.99, 7.15], [3.74, 5.99, 7.28], [4.23, 9.98, 7.27], [-0.0, 7.98, 8.74], [3.99, 7.98, 8.74], [5.98, 7.97, 10.17], [1.99, 7.99, 10.17], [5.99, 5.99, 11.58], [5.99, 9.98, 11.58], [3.99, 5.99, 12.99], [3.99, 9.98, 12.99], [0.0, 7.98, 14.4], [3.99, 7.98, 14.4], [5.99, 7.98, 15.81], [2.0, 7.98, 15.81], [2.0, 9.98, 17.23], [2.0, 5.99, 17.23], [3.99, 5.99, 18.64], [3.99, 9.98, 18.64], [0.09, 7.99, 20.03], [4.0, 8.0, 20.06], [5.97, 8.13, 21.47], [2.03, 8.06, 21.54], [1.98, 9.97, 23.17], [1.99, 5.98, 22.8], [4.01, 5.91, 24.22], [3.23, 9.93, 25.31], [5.83, 7.73, 24.86], [1.99, 9.99, 7.15], [-0.25, 9.98, 7.28], [0.24, 13.97, 7.27], [3.99, 3.99, 8.74], [-0.0, 11.98, 8.74], [1.99, 11.96, 10.17], [-2.0, 11.99, 10.17], [2.0, 9.98, 11.58], [2.0, 13.97, 11.58], [0.0, 9.98, 12.99], [0.0, 13.97, 12.99], [3.99, 3.99, 14.4], [0.0, 11.97, 14.4], [2.0, 11.97, 15.81], [-2.0, 11.97, 15.81], [5.99, 5.99, 17.23], [-2.0, 9.98, 17.23], [0.0, 9.98, 18.64], [0.0, 13.97, 18.64], [3.9, 3.98, 20.03], [0.08, 11.97, 20.04], [2.02, 11.89, 21.55], [-2.01, 11.94, 21.32], [5.87, 6.0, 22.56], [-2.0, 9.97, 22.72], [-0.23, 10.0, 24.37], [-0.15, 14.03, 24.12], [1.13, 12.78, 25.92], [0.65, 12.6, 40.44], [-2.01, 12.6, 38.57], [0.66, 12.62, 36.55], [-2.01, 12.61, 34.5], [0.65, 12.61, 32.57], [-2.02, 12.53, 30.28], [0.67, 12.73, 28.72], [-2.08, 12.1, 25.71], [-4.67, 7.28, 40.44], [0.66, 15.27, 38.57], [-4.66, 7.29, 36.55], [0.65, 15.28, 34.5], [-4.67, 7.29, 32.57], [0.67, 15.26, 30.7], [-4.71, 7.2, 28.73], [0.17, 15.36, 26.89], [-2.01, 9.94, 40.44], [-4.67, 9.94, 38.57], [-2.0, 9.95, 36.55], [-4.67, 9.95, 34.5], [-2.01, 9.95, 32.57], [-4.56, 9.94, 30.78], [-2.0, 9.96, 28.37], [-4.84, 9.9, 27.12], [3.32, 9.94, 40.44], [0.66, 9.94, 38.57], [3.32, 9.95, 36.55], [0.65, 9.95, 34.5], [3.31, 9.95, 32.57], [0.55, 9.97, 30.78], [3.41, 9.92, 29.01], [0.84, 10.03, 27.12], [-2.01, 4.62, 40.44], [3.32, 12.6, 38.57], [-2.0, 4.63, 36.55], [3.31, 12.61, 34.5], [-2.01, 4.63, 32.57], [3.28, 12.62, 30.69], [-1.86, 4.56, 28.96], [-4.18, 4.57, 26.89], [0.65, 7.28, 40.44], [-2.01, 7.28, 38.57], [0.66, 7.29, 36.55], [-2.01, 7.29, 34.5], [0.65, 7.29, 32.57], [-2.0, 7.38, 30.26], [0.61, 7.26, 28.5], [-1.92, 7.83, 25.71], [5.98, 7.28, 40.44], [3.32, 7.28, 38.57], [5.98, 7.29, 36.55], [3.31, 7.29, 34.5], [5.97, 7.29, 32.57], [3.18, 7.25, 30.69], [5.82, 7.38, 28.97], [3.46, 7.28, 26.82], [0.65, 1.96, 40.44], [5.98, 9.94, 38.57], [0.66, 1.97, 36.55], [5.97, 9.95, 34.5], [0.65, 1.97, 32.57], [5.98, 9.96, 30.78], [0.58, 1.99, 29.02], [5.99, 9.96, 26.67], [3.32, 4.62, 40.44], [0.66, 4.62, 38.57], [3.32, 4.63, 36.55], [0.65, 4.63, 34.5], [3.31, 4.63, 32.57], [0.78, 4.68, 30.68], [3.38, 4.68, 28.49], [0.51, 4.64, 26.83]], "largest_force_eV_per_A": 0.07}, "notes_on_the_results": {"warnings": ["ZnSe's bare levels, and so the dipole, are those of its partly filled plane, and may be far from a real surface's. So may the line-up, where the crystals hardly bond.", "The Fermi level has reached r²SCAN's own conduction band, whose carriers hold it back, so the barriers are less sure. The edges are read just behind the relaxed atoms.", "The joined cell has rearranged, moving an atom of Zn in ZnSe by 2.0 Å, and another search could end elsewhere.", "The crystals have begun to react or mix, and the values include that. These atoms have lost at least half of their shortest bonds to their own crystal, and are bonded to the other: 1 Zn of ZnSe (from Se to Nd), 2 Se of ZnSe (from Zn to Nd) and 2 Zn of ZnSe (from Se to Hg).", "Alone, the slab of ZnSe has rearranged, moving an atom of Zn by 1.2 Å. Its bare levels are that slab's, and the work is measured against it."]}, "run_times": ["structure search with the learned potential PET-MAD and D3 (184 atoms): 454 s on 16 vCPUs (AMD EPYC).", "r²SCAN+rVV10 potentials and edges of a bulk crystal in our DFT code (2 atoms): 5 s on 16 vCPUs (Intel Xeon).", "HSE06 band edges of a bulk crystal in our DFT code (2 atoms): 6 s on 16 vCPUs (AMD EPYC).", "r²SCAN+rVV10 relaxation of a slab in our DFT code, 7 runs (72 to 184 atoms): 93 to 2,428 s each on 16 vCPUs (AMD EPYC).", "r²SCAN+rVV10 single point of a slab in our DFT code, 3 runs (184 atoms): 529 to 620 s each on 60 vCPUs (Intel Xeon).", "r²SCAN+rVV10 single point of a slab in our DFT code, 4 runs (72 to 112 atoms): 260 to 371 s each on 16 vCPUs (AMD EPYC, Intel Xeon)."]}